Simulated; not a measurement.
{"material": "Fm-3m Au(111) on P4₂/nmc HfO₂(001)", "family": "metals on semiconductors and insulators", "design": {"substrate": "HfO2 P4_2/nmc", "film": "Au", "fit": 1}, "method": "One abrupt interface between two stoichiometric slabs in vacuum, at 0 K, with the film strained to the substrate. Indices are on the axes of each space group's standard setting. Each crystal was relaxed beforehand in r²SCAN+rVV10 in VASP. The learned potential PET-MAD ranked its faces and endings, and with D3 chose the arrangement, and but for magnetic metals and some other magnets set the film's thinning and inner displacements and each slab's far face, which DFT holds as they are. r²SCAN+rVV10 in our DFT code (PAW, 480 eV, dipole correction) relaxed up to 6 Å on each side of the interface, and the same atoms of each slab alone, for up to three pairs of endings. The values are those of the pair with the highest work of separation less the cost of its two cuts, which is the potential's less what the bare slabs gain in DFT. Band edges are those of the unstrained bulk crystals in HSE06, plus any spin–orbit shift from r²SCAN in VASP, lined up by the atoms' potentials in each slab's middle, and followed to the interface along any field there.", "check_against_measurements": {"summary": "The barriers were compared with published measurements on 249 pairs, whatever face was measured and with a pair's two barriers related by its measured gap, and were 0.45 eV off for electrons and 0.53 for holes (root mean square), with the largest misses on wide gaps. Their differences between two substrates under one metal beat predicting none, though for electrons only narrowly without the gaps of over 5 eV, but those between two metals on one substrate didn't: they were 0.44 eV off against 0.38, though 70% of those measured at 0.2 eV or more had the right sign. The works were compared with those of 62 pairs, mostly from liquid drops on ceramics or glass and then raised by 28% (the median by which the solid metals' calculated surface energies exceed their liquids' measured surface tensions), and were 0.76 J/m² too high on average, most of all on nitrides, SiC and diamond, and their differences were worse than predicting none (1.04 against 0.54 J/m²). The dipole is unchecked. Where two metals' barriers were calculated to differ by 0.65 eV or more, the measured difference was typically a third of that, so a ranking of metals is the calculation's, and may not hold in real contacts. The 25 electron barriers that were calculated at 0.6 eV or less, with 1.5 eV or more for holes, were 0.5 eV too low on average. About a fifth of the library was added after this comparison: most of its magnets, ordered alloys and semimetals, every crystal of over 24 atoms, and those with Pr, Nd or a noble gas. Eleven electron barriers with those metals, seven of them Cr's, were then 0.77 eV off, or 0.43 without Cr on BN, which was 2.2 eV too low. Three more were stopped unfinished.", "properties": {"electron barrier": {"bar": "missed, with an error in a change of substrate of 0.63 eV, against a bar of 0.40 and 1.31 for predicting no change", "least_change_taken_as_resolved": "0.65 eV"}, "hole barrier": {"bar": "missed, with an error in a change of substrate of 0.80 eV, against a bar of 0.40 and 1.71 for predicting no change", "least_change_taken_as_resolved": "0.8 eV"}}, "failed": {"a barrier's change between two metals on one substrate": "an error of 0.44 eV, against a bar of 0.40 and 0.38 for predicting no change", "work of separation": "an error in a change of 1.04 J/m², against a bar of 0.45 and 0.54 for predicting no change"}}, "warnings": ["Nothing tests how far the two crystals would react in time, or whether this interface could be grown. Other faces, endings or oxygen contents can give very different values."], "caution": "Some of these results are doubtful; see the notes after them.", "substrate": {"formula": "HfO2", "space_group": "P4_2/nmc", "lattice_lengths_A": [3.564, 3.564, 5.152], "face": "(001)", "cells_in_the_ending": 1, "outer_planes_before_relaxing": "O, Hf at 1.0 Å, O at 2.1 Å, O at 2.6 Å", "on_the_relaxed_bare_face": "each element's outermost atom lies at a depth of 0.0 Å for O and 0.9 Å for Hf", "hse06_gap_eV": 6.3, "r2scan_rvv10_gap_without_spin_orbit_coupling_eV": 5.16, "spin_orbit_coupling_included": true, "bare_ionisation_energy_eV": 9.08, "bare_electron_affinity_eV": 2.78}, "film": {"formula": "Au", "space_group": "Fm-3m", "lattice_lengths_A": [4.112, 4.112, 4.112], "face": "(111)", "cells_in_the_ending": 1, "outer_planes_before_relaxing": "Au, Au at 2.4 Å", "note": "The lattice lengths are the unstrained crystal's, and the bare levels the strained film's.", "bare_work_function_eV": 5.17}, "fit": "5 cells of Au(111) on 3 of HfO₂(001), with [1-21] along [110], in 38.1 Å² and 88 atoms; the film is strained by +4.0% and +0.1% in the plane and −2.7% along its normal", "values": {"electron_barrier_eV": 2.24, "hole_barrier_eV": 4.06, "work_of_separation_J_per_m2": 0.68, "shortest_distance_across_A": 2.36, "interface_dipole_eV": 0.16}, "standard_errors": {}, "definitions": {"electron_barrier_eV": "The substrate's conduction edge less the Fermi level.", "hole_barrier_eV": "The Fermi level less the substrate's valence edge.", "work_of_separation_J_per_m2": "The energy to part the interface into two relaxed slabs, with the film still strained.", "shortest_distance_across_A": "The shortest distance between an atom of the substrate and one of the film.", "interface_dipole_eV": "How far joining raises the film's levels against the substrate's, from where a common vacuum level puts them."}, "search": ["the learned potential PET-MAD, with D3's dispersion, relaxed 32 placings, and has a work of separation of 0.64 J/m² for this one", "HfO₂ ends, before relaxing and in one cell of its face, in O, Hf at 1.0 Å, O at 2.1 Å, O at 2.6 Å"], "other_endings": [], "bonding": "shortest distance across 2.36 Å (Au–O, the film's atom first); contacts within 1.17 times their covalent radii and 0.7 Å of both atoms' shortest: Au–O 2.6 per nm² at 2.36 Å, Au–Hf 5.2 per nm² at 3.11–3.16 Å", "structure": {"cell_A": [[3.564, 3.564, 0.0], [-7.128, 3.564, 0.0], [0.0, 0.0, 43.2]], "symbols": "O Hf O O Hf O O Hf O O Hf O O Hf O O Hf O O Hf O O Hf O O Hf O O Hf O O Hf O O Hf O O Hf O O Hf O O Hf O O Hf O O Hf O O Hf O O Hf O O Hf O O Hf O Au Au Au Au Au Au Au Au Au Au Au Au Au Au Au Au Au Au Au Au Au Au Au Au Au", "substrate_atoms": 63, "positions_from_the_learned_potential_A": [[-1.81, 3.57, 7.01], [-1.8, 5.35, 7.95], [-3.59, 5.36, 8.89], [-1.8, 3.57, 9.62], [-3.59, 3.56, 10.59], [-3.57, 5.35, 11.59], [-1.78, 3.56, 12.19], [-1.78, 5.35, 13.2], [-3.56, 5.35, 14.24], [-1.78, 3.56, 14.74], [-3.56, 3.56, 15.78], [-3.56, 5.35, 16.81], [-1.78, 3.56, 17.31], [-1.78, 5.35, 18.35], [-3.56, 5.38, 19.39], [-1.79, 3.6, 19.96], [-3.56, 3.56, 20.94], [-3.73, 5.35, 21.96], [-1.95, 3.56, 22.66], [-1.85, 5.35, 23.56], [-3.63, 5.31, 24.54], [-5.37, 3.57, 7.01], [1.76, 1.79, 7.95], [-0.02, 1.79, 8.89], [-5.37, 3.57, 9.62], [3.54, 3.56, 10.59], [-0.0, 1.78, 11.59], [-5.34, 3.56, 12.19], [1.78, 1.78, 13.2], [0.0, 1.78, 14.24], [-5.35, 3.56, 14.74], [0.0, 0.0, 15.78], [0.0, 1.78, 16.81], [-5.35, 3.56, 17.31], [1.78, 1.78, 18.35], [-0.0, 1.81, 19.39], [-5.35, 3.59, 19.97], [-3.56, 7.12, 20.94], [-0.19, 1.77, 21.94], [-5.53, 3.57, 22.67], [1.71, 1.78, 23.59], [-0.09, 1.77, 24.52], [1.76, 3.57, 7.01], [-1.8, 1.79, 7.95], [-0.02, 5.36, 8.89], [1.76, 3.57, 9.62], [-0.02, 3.56, 10.59], [-0.0, 5.35, 11.59], [1.78, 3.56, 12.19], [-1.78, 1.78, 13.2], [-0.0, 5.35, 14.24], [1.78, 3.56, 14.74], [0.0, 3.56, 15.78], [-0.0, 5.35, 16.81], [1.78, 3.56, 17.31], [-1.78, 1.78, 18.35], [-3.56, 1.82, 19.39], [1.77, 3.59, 19.97], [-0.0, 3.56, 20.95], [-0.17, 5.35, 21.95], [1.58, 3.55, 22.69], [-1.85, 1.78, 23.57], [-0.1, 5.39, 24.53], [-0.59, 1.3, 36.19], [1.77, 3.66, 33.84], [-2.28, 1.75, 31.54], [-0.64, 1.25, 29.27], [1.72, 3.6, 26.94], [-2.73, 3.44, 36.19], [-3.93, 2.24, 33.84], [-4.42, 3.89, 31.54], [-2.79, 3.4, 29.21], [-3.99, 2.14, 26.91], [0.12, 4.15, 36.19], [-1.08, 2.95, 33.84], [-1.57, 4.6, 31.54], [0.07, 4.11, 29.25], [-1.14, 2.87, 26.94], [-4.87, 5.58, 36.19], [-6.07, 4.37, 33.84], [0.57, 2.46, 31.54], [-4.91, 5.52, 29.25], [-6.13, 4.33, 26.94], [-2.02, 6.29, 36.19], [-3.22, 5.09, 33.84], [-3.7, 6.74, 31.54], [-2.06, 6.23, 29.2], [-3.29, 5.02, 26.91]], "relaxed_positions_A": [[-1.81, 3.57, 7.01], [-1.8, 5.35, 7.95], [-3.59, 5.36, 8.89], [-1.8, 3.57, 9.62], [-3.59, 3.56, 10.59], [-3.57, 5.35, 11.59], [-1.78, 3.56, 12.19], [-1.78, 5.35, 13.2], [-3.56, 5.35, 14.24], [-1.78, 3.56, 14.74], [-3.56, 3.56, 15.78], [-3.56, 5.35, 16.81], [-1.78, 3.56, 17.31], [-1.78, 5.35, 18.35], [-3.55, 5.39, 19.36], [-1.8, 3.57, 19.94], [-3.53, 3.64, 20.99], [-3.41, 5.45, 21.89], [-1.91, 3.59, 22.64], [-1.88, 5.44, 23.48], [-3.53, 5.38, 24.55], [-5.37, 3.57, 7.01], [1.76, 1.79, 7.95], [-0.02, 1.79, 8.89], [-5.37, 3.57, 9.62], [3.54, 3.56, 10.59], [-0.0, 1.78, 11.59], [-5.34, 3.56, 12.19], [1.78, 1.78, 13.2], [0.0, 1.78, 14.24], [-5.35, 3.56, 14.74], [0.0, 0.0, 15.78], [0.0, 1.78, 16.81], [-5.35, 3.56, 17.31], [1.78, 1.78, 18.35], [-0.02, 1.72, 19.36], [-5.3, 3.62, 19.96], [-3.56, 7.16, 20.87], [-0.49, 1.69, 21.86], [-5.4, 3.8, 22.76], [1.63, 1.79, 24.02], [-0.32, 1.74, 24.54], [1.76, 3.57, 7.01], [-1.8, 1.79, 7.95], [-0.02, 5.36, 8.89], [1.76, 3.57, 9.62], [-0.02, 3.56, 10.59], [-0.0, 5.35, 11.59], [1.78, 3.56, 12.19], [-1.78, 1.78, 13.2], [0.0, 5.35, 14.24], [1.78, 3.56, 14.74], [0.0, 3.56, 15.78], [0.0, 5.35, 16.81], [1.78, 3.56, 17.31], [-1.78, 1.78, 18.35], [-3.56, 1.75, 19.36], [1.72, 3.46, 20.01], [-0.06, 3.51, 21.02], [-0.13, 5.37, 21.91], [1.4, 3.37, 22.82], [-1.97, 1.74, 23.49], [-0.14, 5.42, 24.51], [-0.3, 1.02, 36.08], [2.07, 3.38, 33.73], [-1.98, 1.47, 31.43], [-0.34, 0.91, 29.15], [1.93, 3.23, 26.81], [-2.44, 3.16, 36.08], [-3.64, 1.96, 33.73], [-4.12, 3.61, 31.43], [-2.48, 3.09, 29.14], [-3.71, 1.82, 26.87], [0.41, 3.87, 36.08], [-0.78, 2.67, 33.73], [-1.27, 4.32, 31.43], [0.37, 3.81, 29.17], [-0.9, 2.52, 26.89], [-4.58, 5.3, 36.08], [-5.77, 4.09, 33.73], [0.87, 2.18, 31.43], [-4.63, 5.24, 29.18], [-5.78, 4.02, 26.81], [-1.72, 6.01, 36.08], [-2.92, 4.81, 33.73], [-3.41, 6.46, 31.43], [-1.76, 5.96, 29.15], [-2.98, 4.74, 26.89]], "largest_force_eV_per_A": 0.044}, "notes_on_the_results": {"known_limit": "Against measurements of liquid metals on crystals with a gap, this method's works of separation did worse than predicting no change. They are those of ideal, clean faces, and can be many times the measured ones, above all on diamond, SiC and nitrides. "}, "run_times": ["structure search with the learned potential PET-MAD and D3 (88 atoms): 214 s on 16 vCPUs (AMD EPYC).", "r²SCAN+rVV10 potentials and edges of a bulk crystal in our DFT code (6 atoms): 4 s on 16 vCPUs (AMD EPYC).", "HSE06 band edges of a bulk crystal in our DFT code (6 atoms): 7 s on 16 vCPUs (AMD EPYC).", "r²SCAN+rVV10 relaxation of a slab in our DFT code, 3 runs (25 to 88 atoms): 41 to 447 s each on 16 vCPUs (AMD EPYC, Intel Xeon).", "r²SCAN+rVV10 single point of a slab in our DFT code, 3 runs (25 to 88 atoms): 23 to 290 s each on 16 vCPUs (AMD EPYC)."]}